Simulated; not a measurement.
{"formula": "MnFe3Co8Ga4", "space_group": "R-3m", "property": "Bader charges", "method": {"name": "r²SCAN, with Bader's analysis of the density", "program": "our DFT code", "known_error": "In our tests on over 100 crystals, our DFT code's and VASP's mean charges of an element differed by 0.01 e in the median, and by about 0.3 e at most, in perchlorates, where our DFT code's match a calculation with all the electrons."}, "notes": ["Sites are numbered by element in the order of the structure's list, and are given only where an element's atoms differ by 0.05 e or more.", "A Bader charge is not an oxidation state: in a salt it's usually smaller, and in an alloy it also counts how the atoms share the space.", "Our own script averages the atoms' charges, and gives any maximum of the density on a bond between two like atoms of a non-metal or metalloid to those atoms.", "Electrons between the atoms, as in an electride, count as an atom's unless the density has a maximum there.", "The remaining notes are on the crystal's structure and ground state.", "r²SCAN can give a metal moments that are too large, or that the real one lacks, and can choose the wrong order."], "structure": {"cell": {"a": 4.011, "c": 39.306}, "sites": [["Mn", "3a", 0, 0, 0], ["Fe", "3b", 0, 0, 0.5], ["Fe", "6c", 0, 0, 0.25], ["Co", "6c", 0, 0, 0.0632], ["Co", "6c", 0, 0, 0.1874], ["Co", "6c", 0, 0, 0.3117], ["Co", "6c", 0, 0, 0.4375], ["Ga", "6c", 0, 0, 0.1251], ["Ga", "6c", 0, 0, 0.3744]], "relaxed_in": "r²SCAN", "starting_structure": "a guess, made by putting other elements into another crystal's structure, and relaxing or resizing it with learned potentials"}, "values": {"mean_charges_e": {"Mn": 0.53, "Fe": 0.35, "Co": -0.31, "Ga": 0.22}, "charges_of_unlike_sites_e": {"Co1": -0.3, "Co2": -0.29, "Co3": -0.36, "Co4": -0.28}, "mean_basin_volumes_Å3": {"Mn": 10.3, "Fe": 10.6, "Co": 11.8, "Ga": 11.5}}, "ground_state": {"method": "r²SCAN", "program": "our DFT code", "energy_above_hull_meV_per_atom": 0, "magnetic_order": "ferromagnetic"}, "run_times": {"this_property": ["Our DFT code, r²SCAN single point with Bader charges (16 atoms, 1,352 k-points, spin-polarised): 1.8 min on 16 vCPUs (AMD EPYC)."]}}